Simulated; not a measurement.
{"property": "wetting of a surface by a metal: the energies of its first pseudomorphic layers", "metal": "Zr", "substrate": "W(100)", "series": ["Whole layers on W(100), by the metal", "Whole layers of Zr, by the substrate"], "slab": "The slab was cut from the bulk crystal, and its lowest 2 atoms are held. Its cell has 10 atoms.", "method": "Plane-wave PAW DFT, with a dipole correction, a 15×15 k-mesh and 0.15 eV of Gaussian smearing, from which the energies are extrapolated to none. r²SCAN+rVV10 (cutoff 450 eV) chose the structures. PBEsol (420 eV), rev-vdW-DF2 (420 eV) and RPBE (420 eV) relaxed those again wherever they give a value, with no wider search. Each of these has its own lattice constant. In the DFT code each final energy had a search for lower electronic states with collinear spins, which doesn't try every magnetic order. There is no spin–orbit, zero-point or thermal term, and no vibrations were calculated. The free atom is in each method's lowest state, which needn't be the real atom's.", "search": "Each layer has one atom in the face's smallest cell. It was relaxed from each deep hollow of the best stack so far. Each method then relaxed the best again from a shifted start with no symmetry, while the other places may be saddles. The buried layer began as the first, with its atom and the substrate's top one swapped. The face's smallest cell allows nothing with a longer period, such as a slightly denser or looser layer, a dislocation, a ripple, or an alloy or antiferromagnetic order within a layer, any of which could lie lower. The clean face is unreconstructed too, which favours wetting where the real one reconstructs.", "definitions": "A layer's energy is the best stack's with it less the best without it, for each atom, over the unstrained bulk metal. If the first is negative, a whole layer is lower than large islands on this bare surface, so the metal wets it in equilibrium. If it's positive, this pseudomorphic layer alone doesn't wet.", "known_errors": "This method missed our own mark against measurements. In r²SCAN+rVV10 the first layer's sign gave the observed growth in 29 of 35 pairs, and wrongly said 'wets' in 1 and 'does not wet' in 5, while guessing that metals alone are wetted gets 29. Most of the latter misses are cobalt's. Real growth needn't be in equilibrium, and no nitride or carbide was among those pairs. On twelve of their own faces, metals' layers, which should be zero, were within 0.04 eV of it (about 1% of their cohesive energies). The smallest cell can hold a layer that isn't stable. Growing a stack layer by layer can miss a lower one. ", "doubts": ["Some of these results are doubtful; see the notes after them."], "layers'_energies_over_the_bulk_metal_eV": {"layer 1": {"r²SCAN+rVV10": -1.79, "PBEsol": -1.66, "rev-vdW-DF2": -1.59, "RPBE": -1.54}, "layer 2": {"r²SCAN+rVV10": 0.19, "PBEsol": 0.17, "rev-vdW-DF2": 0.16, "RPBE": 0.19}, "layer 3": {"r²SCAN+rVV10": 0.05, "PBEsol": 0.0, "rev-vdW-DF2": 0.01, "RPBE": 0.03}}, "agreement_on_the_sign": {"layer 1": "all 4 methods agree", "layer 2": "all 4 methods agree", "layer 3": "too close to tell, as a value is within 0.04 eV of zero"}, "first_layer's_change_of_the_surface_energy_J_per_m2": {"r²SCAN+rVV10": -2.87, "PBEsol": -2.68, "rev-vdW-DF2": -2.54, "RPBE": -2.41}, "first_layer's_binding_against_free_atoms_eV": {"r²SCAN+rVV10": 7.75, "PBEsol": 8.45, "rev-vdW-DF2": 7.95, "RPBE": 7.2}, "first_layer_buried_under_the_substrate's_top_layer_over_lying_on_it_eV": {"r²SCAN+rVV10": 2.39, "PBEsol": 2.3, "rev-vdW-DF2": 2.16, "RPBE": 2.15}, "free_atom's_unpaired_electrons": {"r²SCAN+rVV10": 4.0, "PBEsol": 4.0, "rev-vdW-DF2": 2.0, "RPBE": 2.0}, "bulk_metal_cohesive_energy_eV": {"r²SCAN+rVV10": 5.96, "PBEsol": 6.79, "rev-vdW-DF2": 6.35, "RPBE": 5.66}, "in_r²SCAN+rVV10": {"surface_cell_ang": [[3.162, 0.0], [0.0, 3.162]], "bulk_metal": "hcp, with a = 3.234 Å and c = 5.139 Å", "principal_strains_of_the_layers_percent": {"against fcc (100) at the same volume per atom": [-1.3, -1.3]}, "clean_slab": {"work_function_eV": 4.2}, "with 1 layer": {"neighbours_beneath_from_the_first_layer_up": ["4 W at 2.84 Å and 1 W at 3.30 Å, and straight above W at a depth of 3.30 Å"], "bader_charges_from_the_first_layer_up_e": [0.81], "Hirshfeld_moments_from_the_first_layer_up_muB": [-0.01], "top_layer's_d_band_centre_within_-10_to_8_eV_of_the_Fermi_level_eV": 1.32, "work_function_eV": 4.12, "atoms_ang": ["W 0.000 0.000 2.000", "W 1.581 1.581 3.581", "W 0.000 0.000 5.155", "W 1.581 1.581 6.734", "W 0.000 0.000 8.314", "W 1.581 1.581 9.892", "W 0.000 0.000 11.482", "W 1.581 1.581 13.035", "W 0.000 0.000 14.661", "W 1.581 1.581 16.203", "Zr 3.162 3.162 17.961"]}, "with 2 layers": {"neighbours_beneath_from_the_first_layer_up": ["4 W at 2.91 Å and 1 W at 3.38 Å, and straight above W at a depth of 3.38 Å", "4 Zr at 3.09 Å, and straight above W at a depth of 3.99 Å"], "bader_charges_from_the_first_layer_up_e": [0.9, -0.19], "Hirshfeld_moments_from_the_first_layer_up_muB": [0.0, 0.61], "top_layer's_d_band_centre_within_-10_to_8_eV_of_the_Fermi_level_eV": 1.57, "work_function_eV": 4.1, "atoms_ang": ["W 0.000 0.000 2.000", "W 1.581 1.581 3.581", "W 0.000 0.000 5.155", "W 1.581 1.581 6.737", "W 0.000 0.000 8.313", "W 1.581 1.581 9.895", "W 0.000 0.000 11.479", "W 1.581 1.581 13.041", "W 0.000 0.000 14.660", "W 1.581 1.581 16.178", "Zr 3.162 3.162 18.041", "Zr 4.742 4.742 20.168"]}, "with 3 layers": {"neighbours_beneath_from_the_first_layer_up": ["4 W at 2.91 Å and 1 W at 3.37 Å, and straight above W at a depth of 3.37 Å", "4 Zr at 3.18 Å, and straight above W at a depth of 4.12 Å", "4 Zr at 3.10 Å, and straight above Zr at a depth of 4.41 Å"], "bader_charges_from_the_first_layer_up_e": [0.78, 0.13, -0.2], "Hirshfeld_moments_from_the_first_layer_up_muB": [0.03, -0.02, 0.58], "top_layer's_d_band_centre_within_-10_to_8_eV_of_the_Fermi_level_eV": 1.46, "work_function_eV": 4.08, "atoms_ang": ["W 0.000 0.000 2.000", "W 1.581 1.581 3.581", "W 0.000 0.000 5.154", "W 1.581 1.581 6.735", "W 0.000 0.000 8.312", "W 1.581 1.581 9.892", "W 0.000 0.000 11.478", "W 1.581 1.581 13.036", "W 0.000 0.000 14.654", "W 1.581 1.581 16.171", "Zr 3.162 3.162 18.027", "Zr 4.742 4.742 20.291", "Zr 6.323 6.323 22.434"]}, "with the buried layer": {"top_atoms_ang": ["W 1.581 1.581 13.070", "W 0.000 0.000 14.592", "Zr 1.581 1.581 16.416", "W 3.162 3.162 18.130"]}}, "notes_on_the_results": {"doubts": ["The program questioned the state or energy of the buried layer in RPBE (unconfirmed_state).", "The clean slab is magnetic in r²SCAN+rVV10, which may be an artefact, and the energies there include whatever of that magnetism the metal quenches."]}, "run_times": ["r²SCAN+rVV10 relaxation of a bulk metal in the DFT code, 2 runs (1 to 2 atoms): 9 to 15 s each on 8 vCPUs (AMD EPYC).", "r²SCAN+rVV10 relaxation of a clean slab (10 atoms): 188 s on 16 vCPUs (AMD EPYC).", "r²SCAN+rVV10 relaxation of whole layers, with the search for lower states, in the DFT code, 4 runs (11 to 13 atoms): 247 to 513 s each on 8 vCPUs (AMD EPYC).", "r²SCAN+rVV10 relaxation of whole layers from a shifted start, with no symmetry, in the DFT code, 8 runs (11 to 13 atoms): 233 to 781 s each on 8 vCPUs (AMD EPYC).", "PBEsol relaxation of a bulk metal in the DFT code, 2 runs (1 to 2 atoms): 8 to 10 s each on 8 vCPUs (AMD EPYC).", "PBEsol relaxation of a clean slab (10 atoms): 10 s on 16 vCPUs (AMD EPYC).", "PBEsol relaxation of whole layers, with the search for lower states, in the DFT code, 4 runs (11 to 13 atoms): 111 to 308 s each on 8 vCPUs (AMD EPYC).", "PBEsol relaxation of whole layers from a shifted start, with no symmetry, in the DFT code, 4 runs (11 to 13 atoms): 106 to 296 s each on 8 vCPUs (AMD EPYC, Intel Xeon).", "rev-vdW-DF2 relaxation of a bulk metal in the DFT code, 2 runs (1 to 2 atoms): 12 to 14 s each on 8 vCPUs (AMD EPYC).", "rev-vdW-DF2 relaxation of a clean slab (10 atoms): 11 s on 16 vCPUs (AMD EPYC).", "rev-vdW-DF2 relaxation of whole layers, with the search for lower states, in the DFT code, 4 runs (11 to 13 atoms): 94 to 210 s each on 8 vCPUs (AMD EPYC).", "rev-vdW-DF2 relaxation of whole layers from a shifted start, with no symmetry, in the DFT code, 4 runs (11 to 13 atoms): 101 to 284 s each on 8 vCPUs (AMD EPYC).", "RPBE relaxation of a bulk metal in the DFT code, 2 runs (1 to 2 atoms): 7 to 9 s each on 8 vCPUs (AMD EPYC).", "RPBE relaxation of a clean slab (10 atoms): 12 s on 16 vCPUs (AMD EPYC).", "RPBE relaxation of whole layers, with the search for lower states, in the DFT code, 4 runs (11 to 13 atoms): 210 to 243 s each on 8 vCPUs (AMD EPYC).", "RPBE relaxation of whole layers from a shifted start, with no symmetry, in the DFT code, 4 runs (11 to 13 atoms): 89 to 346 s each on 8 vCPUs (AMD EPYC, Intel Xeon).", "r²SCAN+rVV10 single point of a clean slab, with the search for lower states, in the DFT code (10 atoms): 193 s on 16 vCPUs (AMD EPYC).", "r²SCAN+rVV10 states of a free atom in the DFT code (1 atoms): 291 s on 8 vCPUs (AMD EPYC).", "PBEsol single point of a clean slab, with the search for lower states, in the DFT code (10 atoms): 49 s on 16 vCPUs (AMD EPYC).", "PBEsol states of a free atom in the DFT code (1 atoms): 100 s on 8 vCPUs (AMD EPYC).", "rev-vdW-DF2 single point of a clean slab, with the search for lower states, in the DFT code (10 atoms): 43 s on 16 vCPUs (AMD EPYC).", "rev-vdW-DF2 states of a free atom in the DFT code (1 atoms): 60 s on 8 vCPUs (AMD EPYC).", "RPBE single point of a clean slab, with the search for lower states, in the DFT code (10 atoms): 49 s on 16 vCPUs (AMD EPYC).", "RPBE states of a free atom in the DFT code (1 atoms): 22 s on 8 vCPUs (AMD EPYC)."]}